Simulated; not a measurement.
{"formula": "Th2CuAuAl6", "space_group": "P4mm", "property": "plasma frequency and Fermi velocity", "method": {"name": "r²SCAN", "program": "The DFT code and BoltzTraP2 26.3.1", "known_error": "In our tests on 28 metals, its plasma frequencies missed the measured ones by 13% in the median and were mostly too high, most of all in the magnets Fe and FeSn, at 1.7 and 2.6 times the measured."}, "notes": ["BoltzTraP2 interpolated the bands from 680 irreducible k-points. The sums over the Fermi surface are at 300 K, without spin–orbit coupling. The plasma frequency is Drude's, unscreened. All electrons are taken to have one mean free path λ, which isn't calculated. Correlations that make electrons heavier are left out."], "structure": {"cell": {"a": 4.277, "c": 10.658}, "sites": [["Th", "1a", 0, 0, 0], ["Th", "1b", 0.5, 0.5, 0.4877], ["Cu", "1a", 0, 0, 0.3628], ["Au", "1b", 0.5, 0.5, 0.8674], ["Al", "1a", 0, 0, 0.585], ["Al", "1b", 0.5, 0.5, 0.0999], ["Al", "2c", 0.5, 0, 0.2476], ["Al", "2c", 0.5, 0, 0.7364]], "relaxed_in": "r²SCAN", "starting_structure": "a guess, made by putting other elements into another crystal's structure, and relaxing or resizing it with learned potentials"}, "values": {"plasma_frequency_eV": 2.76, "rms_fermi_velocity_1e5_m_per_s": 3.66, "resistivity_times_mean_free_path_1e-16_ohm_m2": 26.1, "lowest_plasma_frequency_eV": 2.58, "highest_plasma_frequency_eV": 2.84, "resistivity_times_mean_free_path_along_best_axis_1e-16_ohm_m2": 25.1, "resistivity_times_mean_free_path_along_worst_axis_1e-16_ohm_m2": 28.2}, "ground_state": {"method": "r²SCAN", "program": "dft", "energy_above_hull_meV_per_atom": 2, "magnetic_order": "none"}, "notes_on_the_results": {"notes": ["The plasma frequency is 2.84 eV in the ab plane and 2.58 along c, with a root mean square of 2.76. On their own k-mesh, these sums have 0.42 states per eV and atom at the Fermi level.", "The resistivity times λ is 25.1 × 10⁻¹⁶ Ω m² in the ab plane and 28.2 along c, with a harmonic mean of 26.1."]}, "run_times": {"this_property": ["r²SCAN single point with band energies (10 atoms, 256 k-points, bands at 50 k-points): 38 s on 4 vCPUs (Intel Xeon).", "r²SCAN single point with band energies, 6 runs (10 atoms, 256 k-points): from 8 s (bands at 320 k-points) to 25 s (bands at 680 k-points) on 16 vCPUs, summing to 92 s.", "BoltzTraP2, band interpolation and Boltzmann transport, 4 runs (10 atoms, 6 bands): from 4 s (50 irreducible k-points) to 6 s (680 irreducible k-points) on 4 vCPUs (Intel Xeon), summing to 19 s.", "Together these used 28 vCPU-minutes."]}}